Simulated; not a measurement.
{"formula": "RaPb3Br8", "space_group": "Pm-3m", "property": "Bader charges", "method": {"name": "r²SCAN+rVV10, with Bader's analysis of the density", "program": "our DFT code", "known_error": "In our tests on over 100 crystals, our DFT code's and VASP's mean charges of an element differed by 0.01 e in the median, and by about 0.3 e at most, in perchlorates, where our DFT code's match a calculation with all the electrons."}, "notes": ["A Bader charge is not an oxidation state: in a salt it's usually smaller, and in an alloy it also counts how the atoms share the space.", "Our own script averages the atoms' charges, and gives any maximum of the density on a bond between two like atoms of a non-metal or metalloid to those atoms.", "The values leave out spin–orbit coupling.", "The remaining notes are on the crystal's structure and ground state.", "Nearly all the compounds of Ra from which the hull is built are copies of like elements' compounds, so a missing competing phase is likelier than usual.", "Without spin–orbit coupling, the gap in r²SCAN+rVV10 of a halide of Tl or Pb is typically about 10% too narrow.", "With spin–orbit coupling a gap in r²SCAN+rVV10 is usually too narrow, so it needn't be nearer the real one than the gap without."], "caution": "The crystal's structure or ground state is in some doubt; see the notes after the results.", "structure": {"cell": {"a": 7.449}, "sites": [["Ra", "1a", 0, 0, 0], ["Pb", "3c", 0, 0.5, 0.5], ["Br", "8g", 0.2579, 0.2579, 0.2579]], "relaxed_in": "r²SCAN+rVV10", "starting_structure": "a guess, made by putting other elements into another crystal's structure, with its cell estimated from like compounds, by learned potentials and a fit to DFT's volumes"}, "values": {"mean_charges_e": {"Ra": 1.59, "Pb": 1.27, "Br": -0.68}, "mean_basin_volumes_Å3": {"Ra": 30.5, "Pb": 25.5, "Br": 36.5}}, "ground_state": {"method": "r²SCAN+rVV10", "program": "our DFT code", "energy_above_hull_meV_per_atom": 55, "magnetic_order": "none"}, "notes_on_the_results": {"notes": ["The basins leave out 3% of the cell, where the density is under 0.001 electrons per bohr³.", "The remaining notes are on the crystal's structure and ground state.", "The crystal's relaxation began in space group R-3m with 12 atoms in the primitive cell, and ended within 0.03 Å of the higher symmetry of space group Pm-3m.", "The crystal's strongest bonds, judged by their lengths, formed layers before its relaxation, and now form a three-dimensional network."]}, "run_times": {"this_property": ["Our DFT code, r²SCAN+rVV10 single point with Bader charges (12 atoms, 108 k-points): 44 s on 4 vCPUs (Intel Xeon)."]}}